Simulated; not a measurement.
{"series": "Local modes of H_i in germanium, by charge", "what_changes": "the charge", "about": "These values are gathered from the members' own records, and the series may have further members that aren't given here. A pair of members is compared in the methods that have both. The methods disagree on it if two put it in opposite orders, each by more than any stated margin, and it's otherwise too close to tell if one is within that margin. Signs are counted likewise. A percentage is null where the mean size is within the margin. Agreement between methods doesn't show that they're right.", "quantities": [{"quantity": "the harmonic wavenumber of the highest local vibrational mode of the defect's light atoms and their neighbours, in cm⁻¹", "methods_and_checks": ["Plane-wave PAW DFT in VASP, by finite displacements, in cells of 64 to 224 sites. Each method relaxes the defect itself, on one fixed lattice. A mode counts as local only outside the host's phonon bands, so a defect with none may still vibrate faster than one whose mode lies in a gap between them. Another method's value is for the mode that is highest in r²SCAN, though it may not be that method's own highest. It's r²SCAN's value times their ratio, which may be from a smaller cell or fewer k-points. A small v is a vacancy. For modes of H, r²SCAN passed a check against 43 measured lines, mostly stretches, in Si, Ge, III–V and II–VI compounds and oxides. Taking the anharmonic fundamental where one is given, it was 3.3% off on average and 12% at worst, and its changes between defects in one host were 15% off, with the right sign in all 61 that were over 3%. Ten of those stretches have only a harmonic value, which was 5% too high on average. With the same anharmonic shifts, HSE06 was about 4% off (mostly too high), PBEsol 6% (mostly too low) and RPBE 3%."], "members": [{"member": "-1", "note": "In r²SCAN it lies 381% above the host's phonon bands. The light atom with the largest share is H (99%), which is nearest to Ge at 1.67 Å.", "r²SCAN": 1428.0, "HSE06": 1366.0, "PBEsol": 1258.0, "RPBE": 1310.0}, {"member": "+1", "note": "In r²SCAN it lies 556% above the host's phonon bands. The light atom with the largest share is H (100%), which is nearest to Ge at 1.65 Å and Ge at 1.65 Å.", "r²SCAN": 1948.0, "HSE06": 1948.0, "PBEsol": 1860.0, "RPBE": 1890.0}], "agreement": {"margin": 10.0, "all methods": {"on_each_member's_sign": {"agree": 2, "disagree": 0}, "on_each_pair's_order": {"agree": 1, "disagree": 0}}, "HSE06 against r²SCAN": {"on_each_member's_sign": {"agree": 2, "disagree": 0}, "on_each_pair's_order": {"agree": 1, "disagree": 0}, "mean_difference": -31.0, "mean_absolute_difference_as_percent_of_the_mean_size": 1.8, "mean_absolute_difference_in_changes_between_members_as_percent_of_their_mean_size": 11.9}, "PBEsol against r²SCAN": {"on_each_member's_sign": {"agree": 2, "disagree": 0}, "on_each_pair's_order": {"agree": 1, "disagree": 0}, "mean_difference": -129.0, "mean_absolute_difference_as_percent_of_the_mean_size": 7.6, "mean_absolute_difference_in_changes_between_members_as_percent_of_their_mean_size": 15.8}, "RPBE against r²SCAN": {"on_each_member's_sign": {"agree": 2, "disagree": 0}, "on_each_pair's_order": {"agree": 1, "disagree": 0}, "mean_difference": -88.0, "mean_absolute_difference_as_percent_of_the_mean_size": 5.2, "mean_absolute_difference_in_changes_between_members_as_percent_of_their_mean_size": 11.5}}}]}